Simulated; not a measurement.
{"step": "H2O* + I* → HI* + OH*", "face": "RhAl(110)", "method": "r²SCAN+rVV10 single points in two plane-wave PAW programs, our DFT code and VASP 6.6.1 (at 600 eV, mostly on its GW or hard potentials, with real-space projectors and from a rough start in RPBE), on a saddle and the minima on its two sides, as rev-vdW-DF2 made them from a learned potential's path. They share the slab of 64 atoms, the k-mesh and the smearing. Both values are without spin, so that they can be compared. rev-vdW-DF2 found no moment at the saddle, though r²SCAN may have a lower, magnetic state. The minima needn't be the lowest states of the reactants and products, and a star marks what is adsorbed. This tests the programs, and says nothing of the functional's own error.", "bonded": {"before": "O to 1 Al; I to 2 Al and 2 Rh", "top": "O to 1 Al and 1 Rh; I to 1 Rh", "after": "O to 1 Al and 1 Rh; I to 1 Rh"}, "top_above_the_minimum_before_it_eV": {"our DFT code": 1.356, "VASP": 1.335, "difference": "0.021 eV, 1.6% of their mean size"}, "top_above_the_minimum_after_it_eV": {"our DFT code": 0.018, "VASP": 0.018, "difference": "0.000 eV, of values near zero"}, "run_times": ["r²SCAN+rVV10 single point on a slab in our DFT code, with a search for lower electronic states, 3 runs (68 atoms): 103 to 170 s each on 16 vCPUs (AMD EPYC, Intel Xeon)."]}